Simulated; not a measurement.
{"material": "P4/nmm NaMgAs(101) on R-3m RbLaSe₂(10-11)", "family": "junctions of semiconductors and insulators", "design": {"substrate": "RbLaSe2", "film": "NaMgAs", "fit": 1}, "method": "One abrupt interface between two stoichiometric slabs in vacuum, at 0 K, with the film strained to the substrate. Indices are on the axes of each space group's standard setting. Each crystal was relaxed beforehand in r²SCAN+rVV10 in VASP. The learned potential PET-MAD ranked its faces and endings, and with D3 chose the arrangement, and but for magnetic metals and some other magnets set the film's thinning and inner displacements and each slab's far face, which DFT holds as they are. r²SCAN+rVV10 in our DFT code (PAW, 480 eV, dipole correction) relaxed up to 6 Å on each side of the interface, and the same atoms of each slab alone, for up to three pairs of endings. The values are those of the pair with the highest work of separation less the cost of its two cuts, which is the potential's less what the bare slabs gain in DFT. Band edges are those of the unstrained bulk crystals in HSE06, plus any spin–orbit shift from r²SCAN in VASP, lined up by the atoms' potentials in each slab's middle, and followed to the interface along any field there.", "check_against_measurements": {"summary": "The valence offsets were compared with published measurements on 103 pairs, whatever face was measured, and the conduction offsets on 40, many of them derived from measured gaps. They were 0.91 and 0.93 eV off (root mean square). Half of the valence offsets were within 0.38 eV, but 19 missed by over 1 eV, and the worst by 3.9 eV. Sorted afterwards, those with a face that is said to be made neutral by a partly filled plane, or with a warning of a field, did no better than predicting no change, and those with a gap of over 6 eV were about 1.2 eV off. The work and the dipole are unchecked. About a fifth of the library was added after this comparison: most of its magnets, ordered alloys and semimetals, every crystal of over 24 atoms, and those with Pr, Nd or a noble gas.", "properties": {"valence offset": {"bar": "missed, with a mean error in a change of 0.92 eV, against a bar of 0.35 and 1.76 for predicting no change", "least_change_taken_as_resolved": "0.95 eV"}, "conduction offset": {"bar": "missed, with a mean error in a change of 0.70 eV, against a bar of 0.35 and 1.42 for predicting no change", "least_change_taken_as_resolved": "0.95 eV"}}}, "known_limit": "Our DFT code often warns that a k-mesh, which is shifted off Γ, lacks the crystal's symmetry. For 107 bulk crystals with that warning, the HSE06 gaps were within 0.1 eV of VASP's. Its effect on the slabs is untested.", "warnings": ["Nothing tests how far the two crystals would react in time, or whether this interface could be grown. Other faces, endings or oxygen contents can give very different values."], "caution": "Some of these results are doubtful; see the notes after them.", "substrate": {"formula": "RbLaSe2", "space_group": "R-3m", "lattice_lengths_A": [4.443, 4.443, 23.658], "face": "(10-11)", "cells_in_the_ending": 2, "outer_planes_before_relaxing": "Rb, Se₂ at 0.9 Å, La₂ at 1.9 Å, Se₂ at 2.9 Å", "on_the_relaxed_bare_face": "each element's outermost atom lies at a depth of 0.0 Å for Rb, 0.9 Å for Se and 2.0 Å for La", "hse06_gap_eV": 2.87, "r2scan_rvv10_gap_without_spin_orbit_coupling_eV": 2.58, "spin_orbit_coupling_included": true, "bare_ionisation_energy_eV": 4.77, "bare_electron_affinity_eV": 1.9}, "film": {"formula": "NaMgAs", "space_group": "P4/nmm", "lattice_lengths_A": [4.365, 4.365, 7.084], "face": "(101)", "cells_in_the_ending": 1, "outer_planes_before_relaxing": "Na, Mg at 0.5 Å, As₂ at 1.4 Å, Mg at 2.4 Å", "on_the_relaxed_bare_face": "each element's outermost atom lies at a depth of 0.0 Å for Na, 0.3 Å for Mg and 0.8 Å for As", "note": "The lattice lengths are the unstrained crystal's, and the bare levels the strained film's.", "hse06_gap_eV": 1.76, "r2scan_rvv10_gap_without_spin_orbit_coupling_eV": 1.73, "spin_orbit_coupling_included": true, "bare_ionisation_energy_eV": 3.56, "bare_electron_affinity_eV": 1.8}, "fit": "4 cells of NaMgAs(101) on 4 of RbLaSe₂(10-11), with [010] along [1-210], in 142.0 Å² and 200 atoms; the film is strained by +1.8% and −4.0% in the plane and +1.5% along its normal", "values": {"valence_offset_eV": 1.33, "conduction_offset_eV": 0.22, "work_of_separation_J_per_m2": 0.68, "shortest_distance_across_A": 2.53, "interface_dipole_eV": 0.12, "alignment": "staggered (type II), with the lower conduction edge in RbLaSe₂ and the higher valence edge in NaMgAs"}, "standard_errors": {}, "definitions": {"valence_offset_eV": "The film's valence edge less the substrate's.", "conduction_offset_eV": "The film's conduction edge less the substrate's.", "work_of_separation_J_per_m2": "The energy to part the interface into two relaxed slabs, with the film still strained.", "shortest_distance_across_A": "The shortest distance between an atom of the substrate and one of the film.", "interface_dipole_eV": "How far joining raises the film's levels against the substrate's, from where a common vacuum level puts them."}, "search": ["the learned potential PET-MAD, with D3's dispersion, relaxed 32 placings, and has a work of separation of 0.74 J/m² for this one", "RbLaSe₂(10-11) is made neutral by a partly filled outer plane, and ends, before relaxing and in 2 cells of its face, in Rb, Se₂ at 0.9 Å, La₂ at 1.9 Å, Se₂ at 2.9 Å", "NaMgAs ends, before relaxing and in one cell of its face, in Na, Mg at 0.5 Å, As₂ at 1.4 Å, Mg at 2.4 Å"], "other_endings": [], "bonding": "shortest distance across 2.53 Å (Mg–Se, the film's atom first); contacts within 1.17 times their covalent radii and 0.7 Å of both atoms' shortest: Mg–Se 2.8 per nm² at 2.53–2.58 Å, Na–Se 2.8 per nm² at 3.07–3.12 Å, Na–Rb 1.4 per nm² at 3.12–3.15 Å, As–La 2.8 per nm² at 3.35–3.39 Å, As–Rb 2.8 per nm² at 3.48–3.54 Å, Mg–Rb 1.4 per nm² at 3.78–3.82 Å", "structure": {"cell_A": [[-8.886, 0.0, 0.0], [4.443, -15.98, 0.0], [0.0, 0.0, 50.4]], "symbols": "Rb Se Se La La Se Se Rb Rb Se Se La La Se Se Rb Rb Se Se La La Se Se Rb Rb Se Se La La Se Se Rb Rb Se Se La La Se Se Rb Rb Se Se La La Se Se Rb Rb Se Se La La Se Se Rb Rb Se Se La La Se Se Rb Rb Se Se La La Se Se Rb Rb Se Se La La Se Se Rb Na Mg As As Mg Na Na Mg As As Mg Na Na Mg As As Mg Na Na Mg As As Mg Na Na Mg As As Mg Na Na Mg As As Mg Na Na Mg As As Mg Na Na Mg As As Mg Na Na Mg As As Mg Na Na Mg As As Mg Na Na Mg As As Mg Na Na Mg As As Mg Na Na Mg As As Mg Na Na Mg As As Mg Na Na Mg As As Mg Na Na Mg As As Mg Na Na Mg As As Mg Na Na Mg As As Mg Na Na Mg As As Mg Na Na Mg As As Mg Na", "substrate_atoms": 80, "positions_from_the_learned_potential_A": [[-2.26, -2.85, 6.6], [-0.04, -0.54, 7.52], [-4.4, -0.47, 7.49], [-4.46, -7.04, 8.6], [0.02, -6.94, 8.65], [-2.25, -5.03, 9.45], [-6.64, -5.1, 9.5], [0.05, -2.57, 10.31], [-4.49, -2.55, 10.29], [-4.43, -8.02, 11.34], [-0.01, -8.02, 11.35], [-2.22, -6.16, 12.28], [-6.66, -6.16, 12.28], [-0.0, -4.36, 13.29], [-4.44, -4.36, 13.29], [-6.66, -1.85, 14.18], [-2.22, -1.85, 14.18], [-2.22, -7.34, 15.07], [-6.66, -7.34, 15.07], [-0.0, -5.54, 16.08], [-4.44, -5.54, 16.08], [-6.66, -3.74, 17.08], [-2.22, -3.74, 17.08], [-4.44, -1.24, 17.98], [-0.0, -1.24, 17.98], [-0.0, -6.72, 18.87], [-4.44, -6.72, 18.87], [-6.58, -4.92, 19.89], [-2.13, -4.91, 19.89], [-4.34, -3.15, 20.85], [0.13, -3.18, 20.85], [-2.3, -0.55, 21.57], [-6.79, -0.53, 21.61], [-6.3, -6.13, 22.89], [-1.91, -6.03, 22.78], [-4.03, -4.15, 23.71], [0.46, -4.24, 23.73], [-1.67, -2.3, 24.16], [-6.23, -2.25, 24.23], [-3.18, -7.95, 25.27], [-0.04, -10.84, 6.6], [2.18, -8.53, 7.52], [-2.18, -8.46, 7.49], [-2.24, -15.03, 8.6], [2.24, -14.93, 8.65], [-0.03, -13.02, 9.45], [-4.41, -13.09, 9.5], [2.27, -10.56, 10.31], [-2.27, -10.54, 10.29], [-6.65, -0.03, 11.34], [-2.23, -0.03, 11.35], [-0.0, -14.15, 12.28], [-4.44, -14.15, 12.28], [2.22, -12.35, 13.29], [-2.22, -12.35, 13.29], [-4.44, -9.84, 14.18], [-0.0, -9.84, 14.18], [-0.0, -15.33, 15.07], [-4.44, -15.33, 15.07], [2.22, -13.53, 16.08], [-2.22, -13.53, 16.08], [-4.44, -11.73, 17.08], [-0.0, -11.73, 17.08], [-2.22, -9.22, 17.98], [2.22, -9.22, 17.98], [2.22, -14.71, 18.87], [-2.22, -14.71, 18.87], [-4.53, -12.92, 19.9], [-0.09, -12.9, 19.88], [-2.35, -11.15, 20.86], [2.11, -11.16, 20.85], [0.14, -8.49, 21.61], [-4.35, -8.56, 21.59], [-4.75, -14.13, 22.88], [-0.36, -14.04, 22.76], [-2.65, -12.19, 23.73], [1.77, -12.22, 23.71], [-0.46, -10.23, 24.18], [-5.0, -10.35, 24.2], [-3.62, -0.01, 25.26], [1.1, -14.05, 43.8], [-3.34, -1.24, 43.49], [3.32, -15.93, 43.03], [1.1, -11.59, 42.41], [-5.57, -10.32, 41.74], [3.32, -13.57, 41.17], [-3.34, -0.23, 40.28], [1.1, -11.38, 39.79], [-5.57, -10.09, 39.04], [1.1, -13.8, 38.71], [3.32, -12.5, 37.95], [3.32, -15.71, 37.42], [1.1, -10.38, 36.58], [1.1, -13.6, 36.05], [3.32, -12.3, 35.29], [-3.35, -0.01, 34.94], [3.32, -14.7, 34.18], [-1.12, -1.93, 33.65], [1.1, -12.58, 32.81], [1.1, -15.8, 32.28], [3.32, -14.5, 31.53], [1.16, -10.24, 31.2], [-1.19, -0.96, 30.45], [-5.45, -12.01, 30.05], [1.5, -14.57, 29.11], [1.29, -10.1, 28.52], [-1.3, -0.7, 27.85], [1.4, -12.43, 27.08], [-5.24, -11.17, 26.64], [-8.42, -0.38, 25.31], [-3.34, -6.06, 43.8], [-3.34, -9.23, 43.49], [-1.12, -7.94, 43.03], [-3.34, -3.6, 42.41], [-1.12, -2.33, 41.74], [-1.12, -5.58, 41.17], [-3.34, -8.22, 40.28], [-3.35, -3.39, 39.79], [-1.12, -2.1, 39.04], [-3.35, -5.81, 38.71], [-1.12, -4.51, 37.95], [-1.12, -7.72, 37.42], [-3.35, -2.39, 36.58], [-3.35, -5.61, 36.05], [-1.13, -4.31, 35.29], [-3.35, -8.0, 34.94], [-1.12, -6.71, 34.18], [-1.12, -9.92, 33.65], [-3.35, -4.59, 32.81], [-3.35, -7.81, 32.28], [-1.13, -6.5, 31.55], [-3.43, -2.23, 31.17], [-1.03, -8.86, 30.42], [-1.1, -4.13, 29.95], [-3.72, -6.59, 29.08], [-3.53, -2.04, 28.49], [-0.88, -8.7, 27.85], [-3.65, -4.4, 27.06], [-1.45, -3.0, 26.6], [-1.31, -6.12, 26.96], [-3.34, -14.05, 43.8], [-7.79, -1.24, 43.49], [-1.12, -15.93, 43.03], [-3.34, -11.59, 42.41], [-1.12, -10.32, 41.74], [-1.12, -13.57, 41.17], [-7.79, -0.23, 40.28], [-3.35, -11.38, 39.79], [-1.12, -10.09, 39.04], [-3.35, -13.8, 38.71], [-1.12, -12.5, 37.95], [-1.12, -15.71, 37.42], [-3.35, -10.38, 36.58], [-3.35, -13.6, 36.05], [-1.13, -12.3, 35.29], [-7.79, -0.01, 34.94], [-1.12, -14.7, 34.18], [-5.57, -1.93, 33.65], [-3.35, -12.58, 32.81], [-3.35, -15.8, 32.28], [-1.12, -14.48, 31.54], [-3.26, -10.21, 31.17], [-5.65, -0.86, 30.42], [-1.14, -12.07, 30.0], [-3.66, -14.69, 28.79], [-3.13, -9.99, 28.47], [-5.79, -0.79, 27.84], [-2.97, -12.32, 27.08], [-0.77, -10.98, 26.58], [-0.93, -14.12, 27.1], [1.1, -6.06, 43.8], [1.1, -9.23, 43.49], [-5.56, -7.94, 43.03], [-7.79, -3.6, 42.41], [-5.57, -2.33, 41.74], [-5.57, -5.58, 41.17], [1.1, -8.22, 40.28], [-7.79, -3.39, 39.79], [-5.57, -2.1, 39.04], [1.1, -5.81, 38.71], [-5.57, -4.51, 37.95], [-5.57, -7.72, 37.42], [-7.79, -2.39, 36.58], [1.1, -5.61, 36.05], [-5.57, -4.31, 35.29], [1.1, -8.0, 34.94], [-5.57, -6.71, 34.18], [-5.57, -9.92, 33.65], [1.1, -4.59, 32.81], [1.1, -7.81, 32.28], [-5.57, -6.51, 31.52], [-7.85, -2.23, 31.2], [-5.51, -8.93, 30.44], [-5.67, -4.01, 30.02], [1.42, -6.74, 28.73], [-8.0, -2.04, 28.5], [-5.41, -8.78, 27.84], [0.75, -4.35, 27.11], [-5.9, -3.13, 26.62], [1.73, -8.46, 25.36]], "relaxed_positions_A": [[-2.26, -2.85, 6.6], [-0.04, -0.54, 7.52], [-4.4, -0.47, 7.49], [-4.46, -7.04, 8.6], [0.02, -6.94, 8.65], [-2.25, -5.03, 9.45], [-6.64, -5.1, 9.5], [0.05, -2.57, 10.31], [-4.49, -2.55, 10.29], [-4.43, -8.02, 11.34], [-0.01, -8.02, 11.35], [-2.22, -6.16, 12.28], [-6.66, -6.16, 12.28], [0.0, -4.36, 13.29], [-4.44, -4.36, 13.29], [-6.66, -1.85, 14.18], [-2.22, -1.85, 14.18], [-2.22, -7.34, 15.07], [-6.66, -7.34, 15.07], [0.0, -5.54, 16.08], [-4.44, -5.54, 16.08], [-6.66, -3.74, 17.08], [-2.22, -3.74, 17.08], [-4.44, -1.24, 17.98], [0.0, -1.24, 17.98], [0.0, -6.72, 18.87], [-4.44, -6.72, 18.87], [-6.58, -4.92, 19.9], [-2.13, -4.91, 19.9], [-4.34, -3.15, 20.86], [0.12, -3.17, 20.86], [-2.33, -0.55, 21.57], [-6.82, -0.53, 21.62], [-6.29, -6.12, 22.86], [-1.89, -6.03, 22.8], [-4.02, -4.15, 23.72], [0.48, -4.23, 23.75], [-1.66, -2.29, 24.15], [-6.2, -2.24, 24.23], [-3.18, -7.96, 25.29], [-0.04, -10.84, 6.6], [2.18, -8.53, 7.52], [-2.18, -8.46, 7.49], [-2.24, -15.03, 8.6], [2.24, -14.93, 8.65], [-0.03, -13.02, 9.45], [-4.41, -13.09, 9.5], [2.27, -10.56, 10.31], [-2.27, -10.54, 10.29], [-6.65, -0.03, 11.34], [-2.23, -0.03, 11.35], [0.0, -14.15, 12.28], [-4.44, -14.15, 12.28], [2.22, -12.35, 13.29], [-2.22, -12.35, 13.29], [-4.44, -9.84, 14.18], [0.0, -9.84, 14.18], [0.0, -15.33, 15.07], [-4.44, -15.33, 15.07], [2.22, -13.53, 16.08], [-2.22, -13.53, 16.08], [-4.44, -11.73, 17.08], [0.0, -11.73, 17.08], [-2.22, -9.22, 17.98], [2.22, -9.22, 17.98], [2.22, -14.71, 18.87], [-2.22, -14.71, 18.87], [-4.53, -12.92, 19.91], [-0.09, -12.9, 19.89], [-2.34, -11.14, 20.87], [2.12, -11.16, 20.86], [0.15, -8.5, 21.61], [-4.33, -8.55, 21.6], [-4.77, -14.11, 22.87], [-0.38, -14.04, 22.77], [-2.67, -12.18, 23.74], [1.76, -12.22, 23.72], [-0.47, -10.21, 24.19], [-5.01, -10.32, 24.2], [-3.58, 0.01, 25.29], [1.1, -14.07, 43.86], [-3.34, -1.26, 43.55], [3.32, -15.95, 43.09], [1.1, -11.61, 42.47], [-5.56, -10.34, 41.8], [3.32, -13.59, 41.23], [-3.34, -0.25, 40.34], [1.1, -11.4, 39.85], [-5.56, -10.11, 39.1], [1.1, -13.81, 38.77], [3.32, -12.51, 38.01], [3.32, -15.73, 37.48], [1.1, -10.4, 36.64], [1.1, -13.61, 36.11], [3.32, -12.32, 35.35], [-3.34, -0.03, 35.0], [3.32, -14.71, 34.24], [-1.12, -1.95, 33.71], [1.1, -12.6, 32.87], [1.1, -15.81, 32.34], [3.32, -14.52, 31.58], [1.16, -10.25, 31.23], [-1.19, -0.97, 30.48], [-5.45, -12.03, 30.09], [1.45, -14.59, 29.14], [1.28, -10.11, 28.54], [-1.29, -0.69, 27.87], [1.39, -12.44, 27.08], [-5.26, -11.16, 26.63], [-8.41, -0.35, 25.35], [-3.34, -6.08, 43.86], [-3.34, -9.25, 43.55], [-1.12, -7.96, 43.09], [-3.34, -3.62, 42.47], [-1.12, -2.35, 41.8], [-1.12, -5.6, 41.23], [-3.34, -8.24, 40.34], [-3.34, -3.41, 39.85], [-1.12, -2.12, 39.1], [-3.34, -5.82, 38.77], [-1.12, -4.52, 38.01], [-1.12, -7.74, 37.48], [-3.34, -2.41, 36.64], [-3.34, -5.62, 36.11], [-1.12, -4.33, 35.35], [-3.34, -8.02, 35.0], [-1.12, -6.72, 34.24], [-1.12, -9.94, 33.71], [-3.34, -4.61, 32.87], [-3.34, -7.82, 32.34], [-1.13, -6.51, 31.61], [-3.43, -2.24, 31.2], [-1.03, -8.86, 30.45], [-1.12, -4.14, 30.0], [-3.7, -6.61, 29.1], [-3.53, -2.05, 28.51], [-0.88, -8.69, 27.88], [-3.65, -4.4, 27.06], [-1.45, -2.99, 26.6], [-1.31, -6.11, 26.96], [-3.34, -14.07, 43.86], [-7.78, -1.26, 43.55], [-1.12, -15.95, 43.09], [-3.34, -11.61, 42.47], [-1.12, -10.34, 41.8], [-1.12, -13.59, 41.23], [-7.78, -0.25, 40.34], [-3.34, -11.4, 39.85], [-1.12, -10.11, 39.1], [-3.34, -13.81, 38.77], [-1.12, -12.51, 38.01], [-1.12, -15.73, 37.48], [-3.34, -10.4, 36.64], [-3.34, -13.61, 36.11], [-1.12, -12.32, 35.35], [-7.79, -0.03, 35.0], [-1.12, -14.71, 34.24], [-5.56, -1.95, 33.71], [-3.34, -12.6, 32.87], [-3.34, -15.81, 32.34], [-1.12, -14.49, 31.6], [-3.26, -10.22, 31.2], [-5.65, -0.87, 30.44], [-1.13, -12.08, 30.04], [-3.66, -14.7, 28.8], [-3.14, -10.0, 28.49], [-5.78, -0.78, 27.86], [-2.98, -12.32, 27.07], [-0.77, -10.96, 26.58], [-0.94, -14.11, 27.08], [1.1, -6.08, 43.86], [1.1, -9.25, 43.55], [-5.56, -7.96, 43.09], [-7.78, -3.62, 42.47], [-5.56, -2.35, 41.8], [-5.56, -5.6, 41.23], [1.1, -8.24, 40.34], [-7.79, -3.41, 39.85], [-5.56, -2.12, 39.1], [1.1, -5.82, 38.77], [-5.56, -4.52, 38.01], [-5.56, -7.74, 37.48], [-7.79, -2.41, 36.64], [1.1, -5.62, 36.11], [-5.56, -4.33, 35.35], [1.1, -8.02, 35.0], [-5.56, -6.72, 34.24], [-5.56, -9.94, 33.71], [1.1, -4.61, 32.87], [1.1, -7.82, 32.34], [-5.57, -6.52, 31.57], [-7.85, -2.25, 31.23], [-5.51, -8.94, 30.47], [-5.66, -4.03, 30.08], [1.4, -6.74, 28.78], [-7.99, -2.05, 28.51], [-5.42, -8.78, 27.86], [0.76, -4.36, 27.09], [-5.89, -3.12, 26.61], [1.71, -8.41, 25.39]], "largest_force_eV_per_A": 0.077}, "notes_on_the_results": {"warnings": ["RbLaSe₂'s bare levels, and so the dipole, are those of its partly filled plane, and may be far from a real surface's. So may the line-up, where the crystals hardly bond.", "The joined cell has rearranged, moving an atom of Na in NaMgAs by 2.7 Å, and another search could end elsewhere."]}, "run_times": ["structure search with the learned potential PET-MAD and D3 (200 atoms): 400 s on 16 vCPUs (AMD EPYC).", "r²SCAN+rVV10 potentials and edges of a bulk crystal in our DFT code, 2 runs (4 to 6 atoms): 4 to 5 s each on 16 vCPUs (AMD EPYC).", "HSE06 band edges of a bulk crystal in our DFT code, 2 runs (4 to 6 atoms): 10 to 12 s each on 16 vCPUs (AMD EPYC).", "r²SCAN+rVV10 relaxation of a slab in our DFT code, 3 runs (80 to 200 atoms): 77 to 608 s each on 16 vCPUs (AMD EPYC, Intel Xeon).", "r²SCAN+rVV10 single point of a slab in our DFT code, 3 runs (80 to 200 atoms): 133 to 397 s each on 16 vCPUs (AMD EPYC, Intel Xeon)."]}